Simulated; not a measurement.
{"material": "I4₁/amd YVO₄(100) on P6₃mc CdSe(10-10)", "family": "junctions of semiconductors and insulators", "design": {"substrate": "CdSe", "film": "YVO4", "fit": 1}, "method": "One abrupt interface between two stoichiometric slabs in vacuum, at 0 K, with the film strained to the substrate. Indices are on the axes of each space group's standard setting. Each crystal was relaxed beforehand in r²SCAN+rVV10 in VASP. The learned potential PET-MAD ranked its faces and endings, and with D3 chose the arrangement, and but for magnetic metals and some other magnets set the film's thinning and inner displacements and each slab's far face, which DFT holds as they are. r²SCAN+rVV10 in our DFT code (PAW, 480 eV, dipole correction) relaxed up to 6 Å on each side of the interface, and the same atoms of each slab alone, for up to three pairs of endings. The values are those of the pair with the highest work of separation less the cost of its two cuts, which is the potential's less what the bare slabs gain in DFT. Band edges are those of the unstrained bulk crystals in HSE06, plus any spin–orbit shift from r²SCAN in VASP, lined up by the atoms' potentials in each slab's middle, and followed to the interface along any field there.", "check_against_measurements": {"summary": "The valence offsets were compared with published measurements on 103 pairs, whatever face was measured, and the conduction offsets on 40, many of them derived from measured gaps. They were 0.91 and 0.93 eV off (root mean square). Half of the valence offsets were within 0.38 eV, but 19 missed by over 1 eV, and the worst by 3.9 eV. Sorted afterwards, those with a face that is said to be made neutral by a partly filled plane, or with a warning of a field, did no better than predicting no change, and those with a gap of over 6 eV were about 1.2 eV off. The work and the dipole are unchecked. About a fifth of the library was added after this comparison: most of its magnets, ordered alloys and semimetals, every crystal of over 24 atoms, and those with Pr, Nd or a noble gas.", "properties": {"valence offset": {"bar": "missed, with a mean error in a change of 0.92 eV, against a bar of 0.35 and 1.76 for predicting no change", "least_change_taken_as_resolved": "0.95 eV"}, "conduction offset": {"bar": "missed, with a mean error in a change of 0.70 eV, against a bar of 0.35 and 1.42 for predicting no change", "least_change_taken_as_resolved": "0.95 eV"}}}, "known_limit": "Our DFT code often warns that a k-mesh, which is shifted off Γ, lacks the crystal's symmetry. For 107 bulk crystals with that warning, the HSE06 gaps were within 0.1 eV of VASP's. Its effect on the slabs is untested.", "warnings": ["Nothing tests how far the two crystals would react in time, or whether this interface could be grown. Other faces, endings or oxygen contents can give very different values."], "substrate": {"formula": "CdSe", "space_group": "P6_3mc", "lattice_lengths_A": [4.328, 4.328, 7.049], "face": "(10-10)", "cells_in_the_ending": 1, "outer_planes_before_relaxing": "CdSe, CdSe at 1.2 Å", "on_the_relaxed_bare_face": "each element's outermost atom lies at a depth of 0.0 Å for Se and 0.8 Å for Cd", "hse06_gap_eV": 1.46, "r2scan_rvv10_gap_without_spin_orbit_coupling_eV": 1.08, "spin_orbit_coupling_included": true, "bare_ionisation_energy_eV": 6.23, "bare_electron_affinity_eV": 4.77}, "film": {"formula": "YVO4", "space_group": "I4_1/amd", "lattice_lengths_A": [7.104, 7.104, 6.284], "face": "(100)", "cells_in_the_ending": 1, "outer_planes_before_relaxing": "O₂, Y₂V₂O₄ at 1.3 Å, O₂ at 2.6 Å", "on_the_relaxed_bare_face": "each element's outermost atom lies at a depth of 0.0 Å for O, 1.2 Å for V and 1.3 Å for Y", "note": "The lattice lengths are the unstrained crystal's, and the bare levels the strained film's.", "hse06_gap_eV": 4.45, "r2scan_rvv10_gap_without_spin_orbit_coupling_eV": 3.3, "spin_orbit_coupling_included": true, "bare_ionisation_energy_eV": 8.59, "bare_electron_affinity_eV": 4.14}, "fit": "2 cells of YVO₄(100) on 3 of CdSe(10-10), with [010] along [0001], in 91.5 Å² and 216 atoms; the film is strained by +3.3% and −0.8% in the plane and −0.7% along its normal", "values": {"valence_offset_eV": -2.99, "conduction_offset_eV": 0.01, "work_of_separation_J_per_m2": 0.32, "shortest_distance_across_A": 2.4, "interface_dipole_eV": -0.63, "alignment": "between types I and II, as the two conduction edges are nearly level"}, "standard_errors": {}, "definitions": {"valence_offset_eV": "The film's valence edge less the substrate's.", "conduction_offset_eV": "The film's conduction edge less the substrate's.", "work_of_separation_J_per_m2": "The energy to part the interface into two relaxed slabs, with the film still strained.", "shortest_distance_across_A": "The shortest distance between an atom of the substrate and one of the film.", "interface_dipole_eV": "How far joining raises the film's levels against the substrate's, from where a common vacuum level puts them."}, "search": ["the learned potential PET-MAD, with D3's dispersion, relaxed 32 placings, and has a work of separation of 0.34 J/m² for this one", "CdSe ends, before relaxing and in one cell of its face, in CdSe, CdSe at 1.2 Å", "YVO₄ ends, before relaxing and in one cell of its face, in O₂, Y₂V₂O₄ at 1.3 Å, O₂ at 2.6 Å"], "other_endings": [], "bonding": "shortest distance across 2.40 Å (O–Cd, the film's atom first); contacts within 1.17 times their covalent radii and 0.7 Å of both atoms' shortest: O–Cd 2.2 per nm² at 2.40–2.41 Å, Y–Se 2.2 per nm² at 3.23–3.56 Å", "structure": {"cell_A": [[0.0, 7.049, 0.0], [-12.985, 0.0, 0.0], [0.0, 0.0, 56.0]], "symbols": "Cd Se Cd Se Cd Se Cd Se Cd Se Cd Se Cd Se Cd Se Cd Se Cd Se Cd Se Cd Se Cd Se Cd Se Cd Se Cd Se Cd Se Cd Se Cd Se Cd Se Cd Se Cd Se Cd Se Cd Se Cd Se Cd Se Cd Se Cd Se Cd Se Cd Se Cd Se Cd Se Cd Se Cd Se Cd Se Cd Se O O Y Y V V O O O O O O O O Y Y V V O O O O O O O O Y Y V V O O O O O O O O Y Y V V O O O O O O O O Y Y V V O O O O O O O O Y Y V V O O O O O O O O Y Y V V O O O O O O O O Y Y V V O O O O O O O O Y Y V V O O O O O O O O Y Y V V O O O O O O O O Y Y V V O O O O O O O O Y Y V V O O O O O O", "substrate_atoms": 72, "positions_from_the_learned_potential_A": [[-6.49, 6.54, 7.75], [-6.49, 4.15, 6.91], [-8.66, 3.52, 8.26], [-8.66, 0.8, 8.38], [-4.33, 7.0, 10.9], [-4.33, 4.35, 10.81], [-6.49, 3.52, 12.09], [-6.49, 0.87, 12.09], [-6.49, 7.05, 14.59], [-6.49, 4.39, 14.59], [-8.66, 3.52, 15.84], [-8.66, 0.87, 15.84], [-4.33, 7.05, 18.34], [-4.33, 4.39, 18.34], [-6.49, 3.52, 19.59], [-6.49, 0.87, 19.59], [-6.49, 7.05, 22.09], [-6.49, 4.39, 22.09], [-8.66, 3.32, 23.18], [-8.66, 0.74, 23.5], [-4.32, 6.92, 25.64], [-4.37, 4.26, 25.89], [-6.64, 3.04, 26.41], [-6.21, 0.7, 27.29], [-2.16, 6.54, 7.75], [-2.16, 4.15, 6.91], [-4.33, 3.52, 8.26], [-4.33, 0.8, 8.38], [-12.98, 7.0, 10.9], [-0.0, 4.35, 10.81], [-2.16, 3.52, 12.09], [-2.16, 0.87, 12.09], [-2.16, 7.05, 14.59], [-2.16, 4.39, 14.59], [-4.33, 3.52, 15.84], [-4.33, 0.87, 15.84], [-0.0, 7.05, 18.34], [-0.0, 4.39, 18.34], [-2.16, 3.52, 19.59], [-2.16, 0.87, 19.59], [-2.16, 7.05, 22.09], [-2.16, 4.39, 22.09], [-4.33, 3.54, 23.34], [-4.34, 0.88, 23.23], [-0.02, 6.9, 25.61], [-12.98, 4.25, 25.92], [-2.21, 3.06, 26.86], [-2.15, 0.5, 26.82], [-10.82, 6.54, 7.75], [-10.82, 4.15, 6.91], [-12.99, 3.52, 8.26], [-12.98, 0.8, 8.38], [-8.66, 7.0, 10.9], [-8.66, 4.35, 10.81], [-10.82, 3.52, 12.09], [-10.82, 0.87, 12.09], [-10.82, 7.05, 14.59], [-10.82, 4.39, 14.59], [-12.99, 3.52, 15.84], [-12.99, 0.87, 15.84], [-8.66, 7.05, 18.34], [-8.66, 4.39, 18.34], [-10.82, 3.52, 19.59], [-10.82, 0.87, 19.59], [-10.82, 7.05, 22.09], [-10.82, 4.39, 22.09], [-0.0, 3.55, 23.36], [-12.97, 0.89, 23.22], [-8.67, 6.91, 26.99], [-8.65, 4.46, 25.69], [-10.68, 3.07, 26.42], [-11.13, 0.71, 27.25], [-5.23, 1.95, 49.09], [-5.89, 5.47, 49.09], [-1.44, 5.47, 47.77], [-3.19, 1.95, 47.77], [-12.87, 1.95, 47.9], [-4.75, 5.48, 47.9], [-1.05, 0.65, 47.97], [-3.58, 6.77, 47.97], [-1.05, 3.25, 47.96], [-3.58, 4.18, 47.96], [-5.85, 5.48, 46.54], [-5.28, 1.95, 46.54], [-1.99, 5.48, 45.62], [-2.64, 1.95, 45.62], [-4.77, 1.95, 44.35], [-12.85, 5.48, 44.35], [-3.13, 5.48, 44.32], [-1.51, 1.95, 44.32], [-4.23, 4.17, 44.33], [-0.4, 3.25, 44.33], [-4.24, 6.78, 44.32], [-0.4, 0.65, 44.32], [-2.6, 1.96, 43.02], [-2.03, 5.47, 43.01], [-5.28, 1.95, 42.12], [-5.85, 5.48, 42.12], [-1.51, 5.48, 40.8], [-3.13, 1.95, 40.81], [-12.87, 1.95, 40.8], [-4.75, 5.48, 40.8], [-0.98, 0.64, 40.81], [-3.66, 6.79, 40.81], [-0.98, 3.27, 40.8], [-3.66, 4.16, 40.8], [-5.85, 5.48, 39.49], [-5.28, 1.95, 39.49], [-2.04, 5.48, 38.6], [-2.6, 1.95, 38.59], [-4.75, 1.95, 37.28], [-12.87, 5.48, 37.28], [-3.13, 5.48, 37.28], [-1.51, 1.95, 37.28], [-4.22, 4.16, 37.28], [-0.41, 3.27, 37.28], [-4.22, 6.79, 37.28], [-0.41, 0.64, 37.28], [-2.6, 1.96, 35.96], [-2.03, 5.47, 35.96], [-5.28, 1.95, 35.07], [-5.85, 5.48, 35.07], [-1.52, 5.47, 33.76], [-3.13, 1.96, 33.78], [-12.87, 1.95, 33.76], [-4.75, 5.48, 33.76], [-0.99, 0.64, 33.76], [-3.65, 6.78, 33.75], [-1.0, 3.25, 33.74], [-3.64, 4.18, 33.75], [-5.9, 5.48, 32.47], [-5.23, 1.99, 32.47], [-2.02, 5.52, 31.52], [-2.6, 1.91, 31.58], [-4.71, 1.96, 30.31], [-12.95, 5.5, 30.31], [-3.13, 5.46, 30.18], [-1.48, 2.02, 30.27], [-4.33, 4.21, 30.21], [-0.28, 3.26, 30.29], [-4.24, 6.8, 30.06], [-0.41, 0.67, 30.08], [-2.63, 2.31, 29.07], [-1.99, 5.27, 28.98], [-11.72, 1.95, 49.09], [-12.39, 5.47, 49.09], [-7.93, 5.47, 47.77], [-9.69, 1.95, 47.77], [-6.38, 1.95, 47.9], [-11.24, 5.48, 47.9], [-7.54, 0.65, 47.97], [-10.08, 6.77, 47.97], [-7.54, 3.25, 47.96], [-10.07, 4.18, 47.96], [-12.34, 5.48, 46.54], [-11.77, 1.95, 46.54], [-8.49, 5.48, 45.62], [-9.13, 1.95, 45.62], [-11.26, 1.95, 44.35], [-6.36, 5.48, 44.35], [-9.62, 5.48, 44.32], [-8.0, 1.95, 44.32], [-10.72, 4.17, 44.33], [-6.89, 3.25, 44.33], [-10.73, 6.78, 44.32], [-6.89, 0.65, 44.32], [-9.1, 1.96, 43.02], [-8.52, 5.47, 43.01], [-11.78, 1.95, 42.12], [-12.34, 5.48, 42.12], [-8.0, 5.48, 40.8], [-9.62, 1.95, 40.81], [-6.37, 1.95, 40.8], [-11.25, 5.48, 40.8], [-7.47, 0.64, 40.81], [-10.15, 6.79, 40.81], [-7.47, 3.27, 40.8], [-10.15, 4.16, 40.8], [-12.34, 5.48, 39.49], [-11.77, 1.95, 39.49], [-8.53, 5.48, 38.6], [-9.09, 1.95, 38.59], [-11.25, 1.95, 37.28], [-6.37, 5.48, 37.28], [-9.62, 5.48, 37.28], [-8.0, 1.95, 37.28], [-10.72, 4.16, 37.28], [-6.9, 3.27, 37.28], [-10.72, 6.79, 37.28], [-6.91, 0.64, 37.28], [-9.1, 1.96, 35.96], [-8.52, 5.47, 35.96], [-11.78, 1.95, 35.07], [-12.34, 5.48, 35.07], [-8.02, 5.48, 33.76], [-9.62, 1.95, 33.77], [-6.38, 1.96, 33.76], [-11.25, 5.47, 33.76], [-7.48, 0.65, 33.73], [-10.13, 6.77, 33.73], [-7.48, 3.26, 33.76], [-10.15, 4.17, 33.77], [-12.38, 5.45, 32.45], [-11.75, 1.93, 32.45], [-8.53, 5.34, 31.52], [-9.15, 2.09, 31.55], [-11.17, 1.93, 30.28], [-6.39, 5.52, 30.33], [-9.63, 5.46, 30.19], [-7.96, 1.99, 30.28], [-10.76, 4.17, 29.94], [-6.81, 3.28, 30.07], [-10.77, 6.74, 30.34], [-6.86, 0.68, 30.45], [-9.01, 1.87, 28.99], [-8.49, 5.64, 28.95]], "relaxed_positions_A": [[-6.49, 6.54, 7.75], [-6.49, 4.15, 6.91], [-8.66, 3.52, 8.26], [-8.66, 0.8, 8.38], [-4.33, 7.0, 10.9], [-4.33, 4.35, 10.81], [-6.49, 3.52, 12.09], [-6.49, 0.87, 12.09], [-6.49, 7.05, 14.59], [-6.49, 4.39, 14.59], [-8.66, 3.52, 15.84], [-8.66, 0.87, 15.84], [-4.33, 7.05, 18.34], [-4.33, 4.39, 18.34], [-6.49, 3.52, 19.59], [-6.49, 0.87, 19.59], [-6.49, 7.05, 22.09], [-6.49, 4.39, 22.09], [-8.66, 3.3, 23.14], [-8.66, 0.73, 23.54], [-4.34, 6.89, 25.64], [-4.4, 4.23, 25.92], [-6.66, 2.99, 26.44], [-6.21, 0.65, 27.33], [-2.16, 6.54, 7.75], [-2.16, 4.15, 6.91], [-4.33, 3.52, 8.26], [-4.33, 0.8, 8.38], [-12.98, 7.0, 10.9], [-0.0, 4.35, 10.81], [-2.16, 3.52, 12.09], [-2.16, 0.87, 12.09], [-2.16, 7.05, 14.59], [-2.16, 4.39, 14.59], [-4.33, 3.52, 15.84], [-4.33, 0.87, 15.84], [0.0, 7.05, 18.34], [0.0, 4.39, 18.34], [-2.16, 3.52, 19.59], [-2.16, 0.87, 19.59], [-2.16, 7.05, 22.09], [-2.16, 4.39, 22.09], [-4.33, 3.53, 23.34], [-4.34, 0.88, 23.24], [-0.01, 6.88, 25.58], [-12.98, 4.23, 25.94], [-2.22, 3.0, 26.77], [-2.15, 0.44, 26.81], [-10.82, 6.54, 7.75], [-10.82, 4.15, 6.91], [-12.99, 3.52, 8.26], [-12.98, 0.8, 8.38], [-8.66, 7.0, 10.9], [-8.66, 4.35, 10.81], [-10.82, 3.52, 12.09], [-10.82, 0.87, 12.09], [-10.82, 7.05, 14.59], [-10.82, 4.39, 14.59], [-12.99, 3.52, 15.84], [-12.99, 0.87, 15.84], [-8.66, 7.05, 18.34], [-8.66, 4.39, 18.34], [-10.82, 3.52, 19.59], [-10.82, 0.87, 19.59], [-10.82, 7.05, 22.09], [-10.82, 4.39, 22.09], [-0.0, 3.55, 23.35], [-12.97, 0.9, 23.21], [-8.68, 6.89, 26.87], [-8.66, 4.41, 25.68], [-10.69, 3.04, 26.4], [-11.13, 0.68, 27.26], [-5.23, 1.97, 49.06], [-5.89, 5.49, 49.06], [-1.43, 5.49, 47.74], [-3.19, 1.96, 47.74], [-12.87, 1.96, 47.88], [-4.74, 5.49, 47.88], [-1.04, 0.67, 47.94], [-3.58, 6.79, 47.94], [-1.04, 3.26, 47.94], [-3.58, 4.19, 47.94], [-5.84, 5.49, 46.52], [-5.27, 1.96, 46.52], [-1.99, 5.49, 45.59], [-2.63, 1.96, 45.59], [-4.76, 1.97, 44.32], [-12.84, 5.49, 44.32], [-3.12, 5.49, 44.3], [-1.5, 1.97, 44.3], [-4.22, 4.19, 44.3], [-0.39, 3.27, 44.3], [-4.23, 6.79, 44.3], [-0.39, 0.67, 44.3], [-2.6, 1.97, 42.99], [-2.02, 5.49, 42.99], [-5.28, 1.97, 42.1], [-5.84, 5.49, 42.09], [-1.5, 5.49, 40.78], [-3.12, 1.97, 40.78], [-12.86, 1.97, 40.78], [-4.75, 5.49, 40.78], [-0.97, 0.65, 40.78], [-3.65, 6.81, 40.78], [-0.97, 3.28, 40.78], [-3.65, 4.17, 40.78], [-5.85, 5.49, 39.46], [-5.27, 1.96, 39.46], [-2.03, 5.49, 38.57], [-2.59, 1.97, 38.57], [-4.75, 1.97, 37.25], [-12.86, 5.49, 37.25], [-3.12, 5.49, 37.25], [-1.5, 1.97, 37.25], [-4.22, 4.17, 37.25], [-0.4, 3.28, 37.25], [-4.22, 6.81, 37.25], [-0.41, 0.65, 37.25], [-2.6, 1.97, 35.94], [-2.02, 5.49, 35.94], [-5.28, 1.97, 35.04], [-5.84, 5.49, 35.04], [-1.51, 5.48, 33.72], [-3.12, 1.97, 33.74], [-12.87, 1.96, 33.73], [-4.75, 5.5, 33.73], [-0.98, 0.65, 33.75], [-3.65, 6.8, 33.74], [-0.99, 3.27, 33.73], [-3.64, 4.2, 33.73], [-5.88, 5.51, 32.43], [-5.23, 2.01, 32.44], [-2.02, 5.54, 31.53], [-2.59, 1.95, 31.56], [-4.71, 1.99, 30.26], [-12.93, 5.52, 30.27], [-3.12, 5.48, 30.18], [-1.48, 2.04, 30.24], [-4.33, 4.24, 30.21], [-0.27, 3.28, 30.26], [-4.22, 6.84, 30.07], [-0.42, 0.68, 30.07], [-2.63, 2.31, 29.04], [-1.98, 5.31, 28.99], [-11.72, 1.97, 49.06], [-12.38, 5.49, 49.06], [-7.92, 5.49, 47.74], [-9.68, 1.96, 47.74], [-6.37, 1.96, 47.88], [-11.23, 5.49, 47.88], [-7.53, 0.67, 47.94], [-10.07, 6.79, 47.94], [-7.54, 3.26, 47.94], [-10.07, 4.19, 47.94], [-12.34, 5.49, 46.52], [-11.76, 1.96, 46.52], [-8.48, 5.49, 45.59], [-9.13, 1.96, 45.59], [-11.25, 1.97, 44.32], [-6.35, 5.49, 44.32], [-9.61, 5.49, 44.3], [-7.99, 1.97, 44.3], [-10.72, 4.19, 44.3], [-6.89, 3.27, 44.3], [-10.72, 6.79, 44.3], [-6.89, 0.67, 44.3], [-9.09, 1.97, 42.99], [-8.52, 5.49, 42.99], [-11.77, 1.97, 42.1], [-12.33, 5.49, 42.09], [-7.99, 5.49, 40.78], [-9.61, 1.97, 40.78], [-6.37, 1.97, 40.78], [-11.24, 5.49, 40.78], [-7.46, 0.65, 40.78], [-10.14, 6.81, 40.78], [-7.46, 3.28, 40.78], [-10.15, 4.17, 40.78], [-12.34, 5.49, 39.46], [-11.76, 1.96, 39.46], [-8.52, 5.49, 38.57], [-9.09, 1.97, 38.57], [-11.24, 1.97, 37.25], [-6.37, 5.49, 37.25], [-9.61, 5.49, 37.25], [-7.99, 1.97, 37.25], [-10.71, 4.17, 37.25], [-6.9, 3.28, 37.25], [-10.71, 6.81, 37.25], [-6.9, 0.65, 37.25], [-9.09, 1.97, 35.94], [-8.52, 5.49, 35.94], [-11.77, 1.97, 35.04], [-12.33, 5.49, 35.04], [-8.0, 5.49, 33.72], [-9.62, 1.96, 33.73], [-6.37, 1.97, 33.73], [-11.24, 5.49, 33.73], [-7.48, 0.67, 33.71], [-10.13, 6.79, 33.71], [-7.47, 3.28, 33.74], [-10.15, 4.18, 33.75], [-12.37, 5.46, 32.43], [-11.75, 1.94, 32.42], [-8.52, 5.35, 31.5], [-9.14, 2.13, 31.53], [-11.16, 1.95, 30.23], [-6.38, 5.55, 30.27], [-9.62, 5.48, 30.18], [-7.96, 2.02, 30.26], [-10.75, 4.19, 29.92], [-6.8, 3.31, 30.04], [-10.75, 6.77, 30.36], [-6.87, 0.71, 30.46], [-9.0, 1.89, 28.98], [-8.49, 5.68, 28.94]], "largest_force_eV_per_A": 0.045}, "run_times": ["structure search with the learned potential PET-MAD and D3 (216 atoms): 466 s on 16 vCPUs (AMD EPYC).", "r²SCAN+rVV10 potentials and edges of a bulk crystal in our DFT code, 2 runs (4 to 12 atoms): 6 to 9 s each on 16 vCPUs (AMD EPYC).", "HSE06 band edges of a bulk crystal in our DFT code, 2 runs (4 to 12 atoms): 21 to 26 s each on 16 vCPUs (Intel Xeon).", "r²SCAN+rVV10 relaxation of a slab in our DFT code, 3 runs (72 to 216 atoms): 44 to 1,978 s each on 16 vCPUs (AMD EPYC).", "r²SCAN+rVV10 single point of a slab in our DFT code, 3 runs (72 to 216 atoms): 64 to 664 s each on 16 vCPUs (AMD EPYC)."]}